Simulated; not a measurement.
{"material": "P-3m1 Sb₂Te(0001) on P31c Si₃N₄(10-10)", "family": "metals on semiconductors and insulators", "design": {"substrate": "Si3N4 P31c", "film": "Sb2Te", "fit": 1}, "method": "One abrupt interface between two stoichiometric slabs in vacuum, at 0 K, with the film strained to the substrate. Indices are on the axes of each space group's standard setting. Each crystal was relaxed beforehand in r²SCAN+rVV10 in VASP. The learned potential PET-MAD ranked its faces and endings, and with D3 chose the arrangement, and but for magnetic metals and some other magnets set the film's thinning and inner displacements and each slab's far face, which DFT holds as they are. r²SCAN+rVV10 in our DFT code (PAW, 480 eV, dipole correction) relaxed up to 6 Å on each side of the interface, and the same atoms of each slab alone, for up to three pairs of endings. The values are those of the pair with the highest work of separation less the cost of its two cuts, which is the potential's less what the bare slabs gain in DFT. Band edges are those of the unstrained bulk crystals in HSE06, plus any spin–orbit shift from r²SCAN in VASP, lined up by the atoms' potentials in each slab's middle, and followed to the interface along any field there.", "check_against_measurements": {"summary": "The barriers were compared with published measurements on 249 pairs, whatever face was measured and with a pair's two barriers related by its measured gap, and were 0.45 eV off for electrons and 0.53 for holes (root mean square), with the largest misses on wide gaps. Their differences between two substrates under one metal beat predicting none, though for electrons only narrowly without the gaps of over 5 eV, but those between two metals on one substrate didn't: they were 0.44 eV off against 0.38, though 70% of those measured at 0.2 eV or more had the right sign. The works were compared with those of 62 pairs, mostly from liquid drops on ceramics or glass and then raised by 28% (the median by which the solid metals' calculated surface energies exceed their liquids' measured surface tensions), and were 0.76 J/m² too high on average, most of all on nitrides, SiC and diamond, and their differences were worse than predicting none (1.04 against 0.54 J/m²). The dipole is unchecked. Where two metals' barriers were calculated to differ by 0.65 eV or more, the measured difference was typically a third of that, so a ranking of metals is the calculation's, and may not hold in real contacts. The 25 electron barriers that were calculated at 0.6 eV or less, with 1.5 eV or more for holes, were 0.5 eV too low on average. About a fifth of the library was added after this comparison: most of its magnets, ordered alloys and semimetals, every crystal of over 24 atoms, and those with Pr, Nd or a noble gas. Eleven electron barriers with those metals, seven of them Cr's, were then 0.77 eV off, or 0.43 without Cr on BN, which was 2.2 eV too low. Three more were stopped unfinished.", "properties": {"electron barrier": {"bar": "missed, with an error in a change of substrate of 0.63 eV, against a bar of 0.40 and 1.31 for predicting no change", "least_change_taken_as_resolved": "0.65 eV"}, "hole barrier": {"bar": "missed, with an error in a change of substrate of 0.80 eV, against a bar of 0.40 and 1.71 for predicting no change", "least_change_taken_as_resolved": "0.8 eV"}}, "failed": {"a barrier's change between two metals on one substrate": "an error of 0.44 eV, against a bar of 0.40 and 0.38 for predicting no change", "work of separation": "an error in a change of 1.04 J/m², against a bar of 0.45 and 0.54 for predicting no change"}}, "known_limit": "Against measurements of liquid metals on crystals with a gap, this method's works of separation did worse than predicting no change. They are those of ideal, clean faces, and can be many times the measured ones, above all on diamond, SiC and nitrides.", "warnings": ["Only those faces of Si₃N₄ that have small cells were tried, so it may have one of lower energy.", "Nothing tests how far the two crystals would react in time, or whether this interface could be grown. Other faces, endings or oxygen contents can give very different values."], "caution": "Some of these results are doubtful; see the notes after them.", "substrate": {"formula": "Si3N4", "space_group": "P31c", "lattice_lengths_A": [7.744, 7.744, 5.614], "face": "(10-10)", "cells_in_the_ending": 1, "outer_planes_before_relaxing": "Si, SiN at 0.7 Å, N₄ at 1.2 Å, Si at 1.7 Å (the cut goes through a plane of Si₂, and leaves it partly filled, with Si)", "on_the_relaxed_bare_face": "each element's outermost atom lies at a depth of 0.0 Å for Si and 0.1 Å for N", "hse06_gap_eV": 6.14, "r2scan_rvv10_gap_without_spin_orbit_coupling_eV": 5.31, "spin_orbit_coupling_included": false, "bare_ionisation_energy_eV": 6.66, "bare_electron_affinity_eV": 0.52}, "film": {"formula": "Sb2Te", "space_group": "P-3m1", "lattice_lengths_A": [4.316, 4.316, 17.768], "face": "(0001)", "cells_in_the_ending": 1, "outer_planes_before_relaxing": "Sb, Sb at 1.5 Å", "on_the_relaxed_bare_face": "each element's outermost atom lies at a depth of 0.0 Å for Sb and 7.9 Å for Te", "note": "The lattice lengths are the unstrained crystal's, and the bare levels the strained film's.", "bare_work_function_eV": 4.45}, "fit": "8 cells of Sb₂Te(0001) on 3 of Si₃N₄(10-10), with [1-100] along [1-210], in 130.4 Å² and 324 atoms; the film is strained by +3.6% and −2.5% in the plane and −0.7% along its normal", "values": {"electron_barrier_eV": 3.67, "hole_barrier_eV": 2.48, "work_of_separation_J_per_m2": 1.17, "shortest_distance_across_A": 2.05, "interface_dipole_eV": 0.27}, "standard_errors": {"electron_barrier_eV": 0.11, "hole_barrier_eV": 0.11, "interface_dipole_eV": 0.11}, "definitions": {"electron_barrier_eV": "The substrate's conduction edge less the Fermi level.", "hole_barrier_eV": "The Fermi level less the substrate's valence edge.", "work_of_separation_J_per_m2": "The energy to part the interface into two relaxed slabs, with the film still strained.", "shortest_distance_across_A": "The shortest distance between an atom of the substrate and one of the film.", "interface_dipole_eV": "How far joining raises the film's levels against the substrate's, from where a common vacuum level puts them.", "standard_errors": "Rough allowances for tied endings, a field in a slab, charge in r²SCAN's bands or a semimetal's gap on the k-mesh. They aren't statistical, and leave out the method's own error."}, "search": ["the learned potential PET-MAD, with D3's dispersion, relaxed 64 placings of 4 pairs of endings, and has a work of separation of 1.22 J/m² for this one", "Si₃N₄ ends, before relaxing and in one cell of its face, in Si, SiN at 0.7 Å, N₄ at 1.2 Å, Si at 1.7 Å (the cut goes through a plane of Si₂, and leaves it partly filled, with Si)", "Sb₂Te ends, before relaxing and in one cell of its face, in Sb, Sb at 1.5 Å"], "other_endings": ["in the same DFT with Sb₂Te ending in Te, Sb at 1.7 Å, which ranks 0.36 J/m² behind: electron barrier 4.13 eV, hole barrier 2.02 eV, dipole −0.05 eV and work of separation 0.81 J/m², with a bare work function of 4.60 eV for Sb₂Te and Te–N nearest across (its joined cell's furthest atom, of Sb, moved 1.41 Å; less sure, for states deep in a bare slab's gap and a rearranged joined cell)", "in the same DFT with Si₃N₄ ending in N₂, Si₂N at 0.5 Å, Si at 1.1 Å, Si at 1.7 Å (the cut goes through a plane of N₄, and leaves it partly filled, with N₂), which ranks 0.80 J/m² behind: electron barrier 3.78 eV, hole barrier 2.37 eV, dipole −1.61 eV and work of separation 0.60 J/m², with a bare ionisation energy of 8.43 eV for Si₃N₄ and Sb–N nearest across (its joined cell's furthest atom, of Sb, moved 2.09 Å; less sure, for a rearranged joined cell and a rearranged bare slab)"], "bonding": "shortest distance across 2.05 Å (Sb–N, the film's atom first); contacts within 1.17 times their covalent radii and 0.7 Å of both atoms' shortest: Sb–N 3.8 per nm² at 2.05–2.08 Å, Sb–Si 3.8 per nm² at 2.62–2.75 Å", "structure": {"cell_A": [[0.0, 7.744, 0.0], [-16.841, 0.0, 0.0], [0.0, 0.0, 50.4]], "symbols": "Si Si N N N N N Si Si Si Si N N N N N N Si Si Si Si N N N N N Si Si Si Si N N N N N Si Si Si Si N N N N N N Si Si Si Si N N N N N Si Si Si Si N N N N N Si Si Si Si N N N N N N Si Si Si Si N N N N N Si Si Si Si N N N N N Si Si Si Si N N N N N N Si Si Si Si N N N N N Si Si Si Si N N N N N Si Si Si Si N N N N N N Si Si Si Si N N N N N Si Si Si Si N N N N N Si Si Si Si N N N N N N Si Si Si Si N N N N N Si Si Si Si N N N N N Si Si Si Si N N N N N N Si Si Si Si N N N N N Si Si Si Si N N N N N Si Si Si Si N N N N N N Si Si Si Si N N N N N Si Si Si Si N N N N N Si Si Si Si N N N N N N Si Si Si Si N N N N N Si Si Te Sb Te Sb Te Sb Sb Sb Sb Te Sb Te Sb Te Sb Sb Sb Sb Te Sb Te Sb Te Sb Sb Sb Sb Te Sb Te Sb Te Sb Sb Sb Sb Te Sb Te Sb Te Sb Sb Sb Sb Te Sb Te Sb Te Sb Sb Sb Sb Te Sb Te Sb Te Sb Sb Sb Sb Te Sb Te Sb Te Sb Sb Sb Sb", "substrate_atoms": 252, "positions_from_the_learned_potential_A": [[-5.66, 0.75, 7.01], [-8.59, 2.34, 7.63], [-9.63, 1.05, 7.15], [-6.95, 1.63, 7.48], [-9.04, 3.83, 7.28], [-11.15, 6.88, 7.5], [-8.28, 6.31, 7.85], [-9.55, 7.31, 8.11], [-6.77, 6.42, 8.62], [-6.82, 1.58, 9.3], [-8.57, 4.72, 8.6], [-6.88, 4.86, 9.29], [-8.33, 2.3, 9.45], [-9.64, 7.73, 9.78], [-6.77, 7.7, 9.79], [-11.06, 2.43, 9.79], [-9.76, 4.97, 9.91], [-5.64, 4.11, 10.22], [-9.63, 1.61, 10.31], [-9.61, 6.41, 10.86], [-6.79, 7.4, 11.46], [-11.0, 6.51, 11.88], [-8.21, 6.5, 11.86], [-5.93, 3.87, 11.96], [-9.7, 1.69, 12.03], [-6.89, 1.16, 12.34], [-5.61, 2.3, 12.61], [-5.61, 5.22, 12.99], [-8.42, 1.35, 13.16], [-8.42, 6.17, 13.54], [-9.7, 5.03, 13.81], [-6.89, 5.56, 14.12], [-8.74, 7.74, 14.19], [-11.01, 2.66, 14.29], [-8.2, 2.63, 14.31], [-9.59, 3.56, 14.73], [-6.78, 2.56, 15.3], [-6.78, 5.5, 15.85], [-8.42, 0.22, 15.88], [-6.89, 1.03, 16.12], [-8.2, 6.32, 16.41], [-9.58, 3.87, 16.43], [-6.78, 3.87, 16.43], [-11.01, 6.32, 16.45], [-9.7, 1.03, 16.73], [-5.61, 0.22, 16.98], [-9.59, 5.5, 17.0], [-9.59, 2.56, 17.55], [-6.78, 3.56, 18.13], [-11.01, 2.63, 18.54], [-8.2, 2.66, 18.56], [-5.93, 0.0, 18.66], [-9.7, 5.56, 18.74], [-6.89, 5.03, 19.04], [-5.61, 6.17, 19.31], [-5.61, 1.35, 19.7], [-8.42, 5.22, 19.86], [-8.42, 2.3, 20.25], [-9.7, 1.16, 20.52], [-6.89, 1.68, 20.82], [-8.75, 3.88, 20.91], [-11.0, 6.51, 20.99], [-8.19, 6.49, 21.02], [-9.58, 7.41, 21.41], [-6.77, 6.42, 22.03], [-6.77, 1.62, 22.54], [-8.42, 4.11, 22.61], [-6.88, 4.91, 22.89], [-8.19, 2.46, 23.08], [-9.56, 0.0, 23.07], [-6.77, 0.0, 23.14], [-11.1, 2.4, 23.43], [-9.61, 4.92, 23.57], [-5.61, 4.09, 23.75], [-9.55, 1.61, 23.62], [-9.55, 6.51, 24.29], [-6.79, 7.41, 24.85], [-11.13, 6.3, 24.94], [-8.36, 6.95, 25.44], [-5.92, 3.74, 25.45], [-9.71, 1.65, 25.35], [-6.88, 1.11, 25.82], [-5.57, 2.18, 26.05], [-8.55, 0.8, 26.27], [-0.04, 0.75, 7.01], [-2.97, 2.34, 7.63], [-4.02, 1.05, 7.15], [-1.34, 1.63, 7.48], [-3.43, 3.83, 7.28], [-5.53, 6.88, 7.5], [-2.66, 6.31, 7.85], [-3.93, 7.31, 8.11], [-1.16, 6.42, 8.62], [-1.21, 1.58, 9.3], [-2.96, 4.72, 8.6], [-1.27, 4.86, 9.29], [-2.72, 2.3, 9.45], [-4.03, 7.73, 9.78], [-1.15, 7.7, 9.79], [-5.45, 2.43, 9.79], [-4.15, 4.97, 9.91], [-0.03, 4.11, 10.22], [-4.01, 1.61, 10.31], [-4.0, 6.41, 10.86], [-1.17, 7.4, 11.46], [-5.39, 6.51, 11.88], [-2.6, 6.5, 11.86], [-0.32, 3.87, 11.96], [-4.08, 1.69, 12.03], [-1.28, 1.16, 12.34], [-0.0, 2.3, 12.61], [-0.0, 5.22, 12.99], [-2.81, 1.35, 13.16], [-2.81, 6.17, 13.54], [-4.08, 5.03, 13.81], [-1.28, 5.56, 14.12], [-3.12, 7.74, 14.19], [-5.4, 2.66, 14.29], [-2.59, 2.63, 14.31], [-3.97, 3.56, 14.73], [-1.17, 2.56, 15.3], [-1.17, 5.5, 15.85], [-2.81, 0.22, 15.88], [-1.28, 1.03, 16.12], [-2.59, 6.32, 16.41], [-3.97, 3.87, 16.43], [-1.16, 3.87, 16.43], [-5.4, 6.32, 16.45], [-4.08, 1.03, 16.73], [-0.0, 0.22, 16.98], [-3.97, 5.5, 17.0], [-3.97, 2.56, 17.55], [-1.17, 3.56, 18.13], [-5.4, 2.63, 18.54], [-2.59, 2.66, 18.56], [-0.32, 0.0, 18.66], [-4.08, 5.56, 18.74], [-1.28, 5.03, 19.04], [-0.0, 6.17, 19.31], [-0.0, 1.35, 19.7], [-2.81, 5.22, 19.86], [-2.81, 2.3, 20.25], [-4.08, 1.16, 20.52], [-1.27, 1.7, 20.81], [-3.12, 3.87, 20.91], [-5.39, 6.52, 21.0], [-2.58, 6.49, 21.01], [-3.97, 7.42, 21.4], [-1.16, 6.41, 21.99], [-1.17, 1.64, 22.54], [-2.8, 4.08, 22.6], [-1.28, 4.91, 22.88], [-2.59, 2.44, 23.12], [-4.0, 7.73, 23.08], [-1.15, 0.0, 23.07], [-5.4, 2.46, 23.16], [-4.06, 4.87, 23.5], [-16.83, 4.11, 23.76], [-3.99, 1.6, 23.67], [-4.0, 6.44, 24.22], [-1.17, 7.37, 24.73], [-5.43, 6.47, 25.18], [-2.69, 6.78, 25.26], [-0.33, 3.75, 25.43], [-4.1, 1.52, 25.41], [-1.31, 1.04, 25.71], [-0.08, 2.16, 26.03], [-2.91, 0.53, 26.22], [-11.27, 0.75, 7.01], [-14.2, 2.34, 7.63], [-15.24, 1.05, 7.15], [-12.57, 1.63, 7.48], [-14.65, 3.83, 7.28], [-16.76, 6.88, 7.5], [-13.89, 6.31, 7.85], [-15.16, 7.31, 8.11], [-12.39, 6.42, 8.62], [-12.43, 1.58, 9.3], [-14.18, 4.72, 8.6], [-12.49, 4.86, 9.29], [-13.95, 2.3, 9.45], [-15.26, 7.73, 9.78], [-12.38, 7.7, 9.79], [-16.67, 2.43, 9.79], [-15.37, 4.97, 9.91], [-11.26, 4.11, 10.22], [-15.24, 1.61, 10.31], [-15.22, 6.41, 10.86], [-12.4, 7.4, 11.46], [-16.62, 6.51, 11.88], [-13.82, 6.5, 11.86], [-11.54, 3.87, 11.96], [-15.31, 1.69, 12.03], [-12.5, 1.16, 12.34], [-11.23, 2.3, 12.61], [-11.23, 5.22, 12.99], [-14.04, 1.35, 13.16], [-14.04, 6.17, 13.54], [-15.31, 5.03, 13.81], [-12.5, 5.56, 14.12], [-14.35, 7.74, 14.19], [-16.62, 2.66, 14.29], [-13.82, 2.63, 14.31], [-15.2, 3.56, 14.73], [-12.39, 2.56, 15.3], [-12.39, 5.5, 15.85], [-14.04, 0.22, 15.88], [-12.5, 1.03, 16.12], [-13.82, 6.32, 16.41], [-15.2, 3.87, 16.43], [-12.39, 3.87, 16.43], [-16.62, 6.32, 16.45], [-15.31, 1.03, 16.73], [-11.23, 0.22, 16.98], [-15.2, 5.5, 17.0], [-15.2, 2.56, 17.55], [-12.39, 3.56, 18.13], [-16.62, 2.63, 18.54], [-13.82, 2.66, 18.56], [-11.54, 0.0, 18.66], [-15.31, 5.56, 18.74], [-12.5, 5.03, 19.04], [-11.23, 6.17, 19.31], [-11.23, 1.35, 19.7], [-14.04, 5.22, 19.86], [-14.04, 2.3, 20.25], [-15.31, 1.16, 20.52], [-12.48, 1.74, 20.84], [-14.34, 3.88, 20.92], [-16.61, 6.51, 20.99], [-13.82, 6.51, 20.99], [-15.2, 7.43, 21.43], [-12.41, 6.45, 21.97], [-12.41, 1.66, 22.56], [-14.02, 4.1, 22.62], [-12.53, 4.98, 22.91], [-13.84, 2.46, 23.14], [-15.23, 7.73, 23.12], [-12.44, 0.02, 23.05], [-16.64, 2.47, 23.16], [-15.27, 4.89, 23.53], [-11.28, 4.7, 24.1], [-15.24, 1.62, 23.69], [-15.21, 6.45, 24.3], [-12.41, 7.35, 24.72], [-16.68, 6.44, 25.17], [-13.94, 6.87, 25.38], [-11.69, 3.82, 25.53], [-15.36, 1.59, 25.46], [-12.45, 1.06, 25.65], [-11.32, 2.23, 25.23], [-14.07, 0.73, 26.23], [-5.0, 5.02, 43.39], [-7.1, 3.7, 41.73], [-5.0, 2.33, 39.78], [-5.0, 4.81, 37.87], [-7.1, 3.51, 36.19], [-5.0, 2.28, 33.66], [-4.99, 4.82, 32.13], [-7.32, 3.28, 29.84], [-5.02, 2.13, 28.63], [-9.21, 5.02, 43.39], [-11.31, 3.7, 41.73], [-9.21, 2.33, 39.78], [-9.21, 4.81, 37.87], [-11.31, 3.51, 36.19], [-9.21, 2.28, 33.66], [-9.22, 4.81, 32.16], [-11.53, 2.62, 29.18], [-9.09, 1.09, 28.83], [-7.1, 1.15, 43.39], [-9.2, 7.57, 41.73], [-7.1, 6.21, 39.78], [-7.1, 0.94, 37.87], [-9.21, 7.38, 36.19], [-7.1, 6.15, 33.66], [-7.1, 0.97, 32.19], [-7.39, 5.9, 28.5], [-5.24, 5.16, 26.79], [-13.42, 5.02, 43.39], [-15.52, 3.7, 41.73], [-13.42, 2.33, 39.78], [-13.42, 4.81, 37.87], [-15.52, 3.51, 36.19], [-13.42, 2.28, 33.66], [-13.39, 4.81, 32.18], [-15.08, 3.26, 29.89], [-13.81, 0.78, 28.85], [-11.31, 1.15, 43.39], [-13.41, 7.57, 41.73], [-11.31, 6.21, 39.78], [-11.31, 0.94, 37.87], [-13.42, 7.38, 36.19], [-11.31, 6.15, 33.66], [-11.32, 0.94, 32.16], [-14.33, 5.34, 28.11], [-11.56, 4.81, 27.34], [-0.79, 5.02, 43.39], [-2.89, 3.7, 41.73], [-0.79, 2.33, 39.78], [-0.79, 4.81, 37.87], [-2.89, 3.51, 36.19], [-0.79, 2.28, 33.66], [-0.78, 4.84, 32.13], [-2.85, 3.65, 29.85], [-0.57, 2.29, 28.63], [-15.52, 1.15, 43.39], [-0.78, 7.57, 41.73], [-15.52, 6.21, 39.78], [-15.52, 0.94, 37.87], [-0.79, 7.38, 36.19], [-15.52, 6.15, 33.66], [-15.55, 0.93, 32.2], [-0.52, 7.45, 29.86], [-0.11, 5.25, 26.84], [-2.89, 1.15, 43.39], [-4.99, 7.57, 41.73], [-2.89, 6.21, 39.78], [-2.89, 0.94, 37.87], [-5.0, 7.38, 36.19], [-2.89, 6.15, 33.66], [-2.82, 1.01, 32.03], [-5.22, 7.23, 30.01], [-2.88, 6.64, 28.39]], "relaxed_positions_A": [[-5.66, 0.75, 7.01], [-8.59, 2.34, 7.63], [-9.63, 1.05, 7.15], [-6.95, 1.63, 7.48], [-9.04, 3.83, 7.28], [-11.15, 6.88, 7.5], [-8.28, 6.31, 7.85], [-9.55, 7.31, 8.11], [-6.77, 6.42, 8.62], [-6.82, 1.58, 9.3], [-8.57, 4.72, 8.6], [-6.88, 4.86, 9.29], [-8.33, 2.3, 9.45], [-9.64, 7.73, 9.78], [-6.77, 7.7, 9.79], [-11.06, 2.43, 9.79], [-9.76, 4.97, 9.91], [-5.64, 4.11, 10.22], [-9.63, 1.61, 10.31], [-9.61, 6.41, 10.86], [-6.79, 7.4, 11.46], [-11.0, 6.51, 11.88], [-8.21, 6.5, 11.86], [-5.93, 3.87, 11.96], [-9.7, 1.69, 12.03], [-6.89, 1.16, 12.34], [-5.61, 2.3, 12.61], [-5.61, 5.22, 12.99], [-8.42, 1.35, 13.16], [-8.42, 6.17, 13.54], [-9.7, 5.03, 13.81], [-6.89, 5.56, 14.12], [-8.74, 7.74, 14.19], [-11.01, 2.66, 14.29], [-8.2, 2.63, 14.31], [-9.59, 3.56, 14.73], [-6.78, 2.56, 15.3], [-6.78, 5.5, 15.85], [-8.42, 0.22, 15.88], [-6.89, 1.03, 16.12], [-8.2, 6.32, 16.41], [-9.58, 3.87, 16.43], [-6.78, 3.87, 16.43], [-11.01, 6.32, 16.45], [-9.7, 1.03, 16.73], [-5.61, 0.22, 16.98], [-9.59, 5.5, 17.0], [-9.59, 2.56, 17.55], [-6.78, 3.56, 18.13], [-11.01, 2.63, 18.54], [-8.2, 2.66, 18.56], [-5.93, 0.0, 18.66], [-9.7, 5.56, 18.74], [-6.89, 5.03, 19.04], [-5.61, 6.17, 19.31], [-5.61, 1.35, 19.7], [-8.42, 5.22, 19.86], [-8.42, 2.3, 20.25], [-9.7, 1.16, 20.52], [-6.89, 1.68, 20.82], [-8.73, 3.88, 20.91], [-11.01, 6.52, 20.99], [-8.19, 6.49, 21.02], [-9.58, 7.41, 21.41], [-6.77, 6.42, 22.03], [-6.77, 1.63, 22.55], [-8.42, 4.11, 22.61], [-6.88, 4.91, 22.9], [-8.2, 2.46, 23.08], [-9.56, 0.0, 23.08], [-6.77, 0.0, 23.15], [-11.11, 2.4, 23.44], [-9.61, 4.92, 23.56], [-5.61, 4.09, 23.77], [-9.56, 1.62, 23.63], [-9.56, 6.51, 24.29], [-6.79, 7.43, 24.86], [-11.13, 6.29, 24.94], [-8.36, 6.95, 25.44], [-5.9, 3.75, 25.47], [-9.71, 1.64, 25.36], [-6.88, 1.12, 25.84], [-5.56, 2.18, 26.07], [-8.54, 0.79, 26.28], [-0.04, 0.75, 7.01], [-2.97, 2.34, 7.63], [-4.02, 1.05, 7.15], [-1.34, 1.63, 7.48], [-3.43, 3.83, 7.28], [-5.53, 6.88, 7.5], [-2.66, 6.31, 7.85], [-3.93, 7.31, 8.11], [-1.16, 6.42, 8.62], [-1.21, 1.58, 9.3], [-2.96, 4.72, 8.6], [-1.27, 4.86, 9.29], [-2.72, 2.3, 9.45], [-4.03, 7.73, 9.78], [-1.15, 7.7, 9.79], [-5.45, 2.43, 9.79], [-4.15, 4.97, 9.91], [-0.03, 4.11, 10.22], [-4.01, 1.61, 10.31], [-4.0, 6.41, 10.86], [-1.17, 7.4, 11.46], [-5.39, 6.51, 11.88], [-2.6, 6.5, 11.86], [-0.32, 3.87, 11.96], [-4.08, 1.69, 12.03], [-1.28, 1.16, 12.34], [-0.0, 2.3, 12.61], [-0.0, 5.22, 12.99], [-2.81, 1.35, 13.16], [-2.81, 6.17, 13.54], [-4.08, 5.03, 13.81], [-1.28, 5.56, 14.12], [-3.12, 7.74, 14.19], [-5.4, 2.66, 14.29], [-2.59, 2.63, 14.31], [-3.97, 3.56, 14.73], [-1.17, 2.56, 15.3], [-1.17, 5.5, 15.85], [-2.81, 0.22, 15.88], [-1.28, 1.03, 16.12], [-2.59, 6.32, 16.41], [-3.97, 3.87, 16.43], [-1.16, 3.87, 16.43], [-5.4, 6.32, 16.45], [-4.08, 1.03, 16.73], [-0.0, 0.22, 16.98], [-3.97, 5.5, 17.0], [-3.97, 2.56, 17.55], [-1.17, 3.56, 18.13], [-5.4, 2.63, 18.54], [-2.59, 2.66, 18.56], [-0.32, 0.0, 18.66], [-4.08, 5.56, 18.74], [-1.28, 5.03, 19.04], [-0.0, 6.17, 19.31], [-0.0, 1.35, 19.7], [-2.81, 5.22, 19.86], [-2.81, 2.3, 20.25], [-4.08, 1.16, 20.52], [-1.27, 1.7, 20.82], [-3.11, 3.88, 20.91], [-5.4, 6.52, 21.0], [-2.58, 6.49, 21.01], [-3.97, 7.42, 21.41], [-1.16, 6.41, 22.0], [-1.17, 1.64, 22.55], [-2.81, 4.09, 22.61], [-1.28, 4.91, 22.89], [-2.6, 2.44, 23.11], [-4.0, 7.73, 23.08], [-1.15, 0.01, 23.07], [-5.41, 2.47, 23.16], [-4.07, 4.89, 23.51], [-16.84, 4.11, 23.77], [-3.99, 1.6, 23.67], [-4.0, 6.45, 24.25], [-1.18, 7.39, 24.74], [-5.43, 6.47, 25.21], [-2.7, 6.81, 25.28], [-0.32, 3.76, 25.45], [-4.11, 1.53, 25.41], [-1.31, 1.07, 25.7], [-0.08, 2.18, 26.06], [-2.91, 0.58, 26.27], [-11.27, 0.75, 7.01], [-14.2, 2.34, 7.63], [-15.24, 1.05, 7.15], [-12.57, 1.63, 7.48], [-14.65, 3.83, 7.28], [-16.76, 6.88, 7.5], [-13.89, 6.31, 7.85], [-15.16, 7.31, 8.11], [-12.39, 6.42, 8.62], [-12.43, 1.58, 9.3], [-14.18, 4.72, 8.6], [-12.49, 4.86, 9.29], [-13.95, 2.3, 9.45], [-15.26, 7.73, 9.78], [-12.38, 7.7, 9.79], [-16.67, 2.43, 9.79], [-15.37, 4.97, 9.91], [-11.26, 4.11, 10.22], [-15.24, 1.61, 10.31], [-15.22, 6.41, 10.86], [-12.4, 7.4, 11.46], [-16.62, 6.51, 11.88], [-13.82, 6.5, 11.86], [-11.54, 3.87, 11.96], [-15.31, 1.69, 12.03], [-12.5, 1.16, 12.34], [-11.23, 2.3, 12.61], [-11.23, 5.22, 12.99], [-14.04, 1.35, 13.16], [-14.04, 6.17, 13.54], [-15.31, 5.03, 13.81], [-12.5, 5.56, 14.12], [-14.35, 7.74, 14.19], [-16.62, 2.66, 14.29], [-13.82, 2.63, 14.31], [-15.2, 3.56, 14.73], [-12.39, 2.56, 15.3], [-12.39, 5.5, 15.85], [-14.04, 0.22, 15.88], [-12.5, 1.03, 16.12], [-13.82, 6.32, 16.41], [-15.2, 3.87, 16.43], [-12.39, 3.87, 16.43], [-16.62, 6.32, 16.45], [-15.31, 1.03, 16.73], [-11.23, 0.22, 16.98], [-15.2, 5.5, 17.0], [-15.2, 2.56, 17.55], [-12.39, 3.56, 18.13], [-16.62, 2.63, 18.54], [-13.82, 2.66, 18.56], [-11.54, 0.0, 18.66], [-15.31, 5.56, 18.74], [-12.5, 5.03, 19.04], [-11.23, 6.17, 19.31], [-11.23, 1.35, 19.7], [-14.04, 5.22, 19.86], [-14.04, 2.3, 20.25], [-15.31, 1.16, 20.52], [-12.48, 1.74, 20.84], [-14.33, 3.88, 20.93], [-16.62, 6.51, 20.99], [-13.82, 6.51, 20.99], [-15.21, 7.43, 21.43], [-12.41, 6.45, 21.98], [-12.42, 1.66, 22.58], [-14.02, 4.11, 22.63], [-12.54, 4.98, 22.92], [-13.85, 2.46, 23.15], [-15.24, 7.74, 23.13], [-12.44, 0.02, 23.06], [-16.64, 2.48, 23.17], [-15.28, 4.9, 23.53], [-11.28, 4.69, 24.11], [-15.24, 1.62, 23.71], [-15.22, 6.46, 24.31], [-12.42, 7.34, 24.74], [-16.68, 6.46, 25.21], [-13.95, 6.87, 25.39], [-11.68, 3.83, 25.55], [-15.36, 1.59, 25.48], [-12.45, 1.06, 25.67], [-11.32, 2.23, 25.26], [-14.07, 0.72, 26.25], [-4.98, 4.97, 43.45], [-7.08, 3.64, 41.79], [-4.98, 2.28, 39.83], [-4.98, 4.75, 37.93], [-7.08, 3.45, 36.24], [-4.98, 2.22, 33.72], [-4.98, 4.74, 32.2], [-7.29, 3.2, 29.82], [-4.92, 2.12, 28.63], [-9.19, 4.97, 43.45], [-11.29, 3.64, 41.79], [-9.19, 2.28, 39.83], [-9.19, 4.75, 37.93], [-11.29, 3.45, 36.24], [-9.19, 2.22, 33.72], [-9.2, 4.77, 32.2], [-11.53, 2.58, 29.18], [-9.09, 1.06, 28.83], [-7.08, 1.09, 43.45], [-9.18, 7.51, 41.79], [-7.08, 6.15, 39.83], [-7.08, 0.88, 37.93], [-9.19, 7.32, 36.24], [-7.08, 6.09, 33.72], [-7.07, 0.92, 32.22], [-7.42, 5.86, 28.59], [-5.28, 5.18, 26.82], [-13.4, 4.97, 43.45], [-15.5, 3.64, 41.79], [-13.4, 2.28, 39.83], [-13.4, 4.75, 37.93], [-15.5, 3.45, 36.24], [-13.4, 2.22, 33.72], [-13.38, 4.77, 32.22], [-15.05, 3.26, 29.87], [-13.82, 0.76, 28.87], [-11.29, 1.09, 43.45], [-13.39, 7.51, 41.79], [-11.29, 6.15, 39.83], [-11.29, 0.88, 37.93], [-13.4, 7.32, 36.24], [-11.29, 6.09, 33.72], [-11.29, 0.89, 32.21], [-14.31, 5.34, 28.09], [-11.56, 4.79, 27.37], [-0.77, 4.97, 43.45], [-2.87, 3.64, 41.79], [-0.77, 2.28, 39.83], [-0.77, 4.75, 37.93], [-2.87, 3.45, 36.24], [-0.77, 2.22, 33.72], [-0.77, 4.76, 32.19], [-2.85, 3.78, 29.94], [-0.61, 2.33, 28.67], [-15.5, 1.09, 43.45], [-0.76, 7.51, 41.79], [-15.5, 6.15, 39.83], [-15.5, 0.88, 37.93], [-0.77, 7.32, 36.24], [-15.5, 6.09, 33.72], [-15.53, 0.89, 32.24], [-0.47, 7.48, 29.84], [-0.12, 5.25, 26.85], [-2.87, 1.09, 43.45], [-4.97, 7.51, 41.79], [-2.87, 6.15, 39.83], [-2.87, 0.88, 37.93], [-4.98, 7.32, 36.24], [-2.87, 6.09, 33.72], [-2.82, 0.91, 32.1], [-5.17, 7.2, 30.0], [-2.82, 6.58, 28.39]], "largest_force_eV_per_A": 0.047}, "notes_on_the_results": {"warnings": ["Alone, the slab of Si₃N₄ has states deep in its gap, as a face that isn't fully reconstructed does. Its bare levels, the dipole and the work may therefore be far from a real surface's, and so may the line-up where the crystals hardly bond.", "Sb₂Te has few states at its Fermi level, which its faces, strain or doping can therefore move, and it's calculated without spin–orbit coupling. On this k-mesh its slab shows a gap of 0.21 eV, within which that level is unsure, and the standard errors allow half of it.", "The joined cell has rearranged, moving an atom of Sb in Sb₂Te by 2.9 Å, and another search could end elsewhere."]}, "run_times": ["structure search with the learned potential PET-MAD and D3 (324 atoms): 2,120 s on 16 vCPUs (AMD EPYC).", "r²SCAN+rVV10 potentials and edges of a bulk crystal in our DFT code (28 atoms): 8 s on 16 vCPUs (AMD EPYC).", "HSE06 band edges of a bulk crystal in our DFT code (28 atoms): 12 s on 16 vCPUs (AMD EPYC).", "r²SCAN+rVV10 relaxation of a slab in our DFT code, 9 runs (72 to 324 atoms): 53 to 4,282 s each on 16 vCPUs (AMD EPYC, Intel Xeon).", "r²SCAN+rVV10 single point of a slab in our DFT code, 3 runs (324 atoms): 510 to 764 s each on 60 vCPUs (AMD EPYC).", "r²SCAN+rVV10 single point of a slab in our DFT code, 4 runs (72 to 252 atoms): 55 to 394 s each on 16 vCPUs (AMD EPYC, Intel Xeon)."]}